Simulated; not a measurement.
{"formula": "Ba2BiCmO6", "space_group": "P2_1/c", "property": "effective masses", "method": {"name": "r²SCAN without spin–orbit coupling or phonons, as the bare bands' conductivity masses, averaged over each edge's carriers at 300 K", "program": "The DFT code and BoltzTraP2 26.3.1", "known_error": "We have no test on magnets or on f bands, whose masses depend strongly on the functional."}, "notes": ["A carrier's mass is the harmonic mean over directions.", "The distance to the next band is the least at one k-point, among the states within 0.1 eV of the edge.", "The masses are averaged over magnetic domains.", "The moments are held in their order, which a real crystal may have lost at 300 K. Another order, even of nearly the same energy, can halve or double a heavy mass.", "In reality an actinide's 5f bands are much changed by spin–orbit coupling and by correlation, which are left out, so the figures for any edge that is made of them are only a rough guide.", "The remaining notes are on the crystal's structure and ground state.", "Nearly all the compounds of Cm from which the hull is built are copies of like elements' compounds, so a missing competing phase is likelier than usual.", "The ground state's band edges weren't searched for again with spin–orbit coupling, so its gap with that may be too wide. The ground state's two gaps alone don't show whether spin–orbit coupling has inverted the bands.", "With spin–orbit coupling a gap in r²SCAN is usually too narrow, unless the bands are inverted, so it needn't be nearer the real one than the gap without.", "r²SCAN can choose the wrong magnetic order, or give one to a crystal that really has none."], "caution": "Some of these results are doubtful; see the notes after them.", "structure": {"cell": {"a": 6.189, "b": 6.148, "c": 10.637, "beta": 125.28}, "sites": [["Ba", "4e", 0.2435, 0.0096, 0.7488], ["Bi", "2a", 0, 0, 0], ["Cm", "2d", 0.5, 0, 0.5], ["O", "4e", 0.1895, 0.2453, 0.464], ["O", "4e", 0.2155, 0.7285, 0.4641], ["O", "4e", 0.3058, 0.006, 0.2392]], "relaxed_in": "r²SCAN", "starting_structure": "a guess, made by putting other elements into another crystal's structure, with its cell estimated from like compounds, by learned potentials and a fit to DFT's volumes"}, "values": {"electron_mass_mₑ": 0.39, "electron_masses_by_direction_mₑ": {"normal to the ab plane": 0.36, "along b": 0.4, "along a": 0.42}, "electron_density_of_states_mass_mₑ": 0.56, "effective_density_of_conduction_states_at_300_K_per_cm3": 1.1e+19, "distance_to_the_next_conduction_band_of_its_spin_eV": 0.0, "hole_mass_mₑ": 1.5, "hole_masses_by_direction_mₑ": {"at 7° from the normal to the ab plane": 0.97, "along b": 1.9, "at 7° from a": 2.0}, "hole_density_of_states_mass_mₑ": 3.1, "effective_density_of_valence_states_at_300_K_per_cm3": 1.4e+20, "distance_to_the_next_valence_band_of_its_spin_eV": 0.0}, "ground_state": {"method": "r²SCAN", "program": "dft", "energy_above_hull_meV_per_atom": 0, "magnetic_order": "antiferromagnetic"}, "notes_on_the_results": {"notes": ["The gap of these bands, 1.08 eV, is well under HSE06's, 2.20, so their edges may be other states than the real ones, or have other shapes.", "The magnetic cell is twice as large as the crystal's primitive cell. That folds the bands, so the next band can be the same one, brought from another wavevector.", "The remaining notes are on the crystal's structure and ground state.", "At its size, the gap in r²SCAN is typically 20 to 40% too narrow, by our tests, and can be under half the real one."]}, "run_times": {"this_property": ["r²SCAN single point with band energies, 9 runs (40 atoms, 54 k-points, spin-polarised): from 3.9 min (bands at 46 k-points) to 21 min (bands at 160 k-points) on 16 vCPUs, summing to 1.7 h.", "BoltzTraP2, band interpolation and Boltzmann transport (40 atoms, 20 bands, 675 irreducible k-points): 39 s on 4 vCPUs (AMD EPYC).", "Together these used 27 vCPU-hours."]}}